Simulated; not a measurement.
{"formula": "Y8Ti", "space_group": "I4/mmm", "property": "magnetic ground state among collinear orders", "method": {"name": "r²SCAN", "program": "dft", "known_error": "On metals with no moment on V to Ni or in an f shell in our tests, it told rightly whether a magnet has a net moment or is an antiferromagnet in 4 of 7, gave moments to 7 of 18 that have no magnetic order, and made weak magnets' moments several times too large. Its competing phases and elements may have used any of our builds. Put on one zero, their energies agreed within 0.13 meV per atom in nine of ten, but about one magnetic run in fifty ended in another state."}, "notes": ["The moments are spins alone, and a site's is that within a sphere whose radius is about 0.4 of its atom's shortest bond.", "A label such as Y2 counts that element's sites, in the structure's order.", "r²SCAN can give a metal moments that are too large, or that the real one lacks, and can choose the wrong order."], "caution": "Some of these results are doubtful; see the notes after them.", "structure": {"cell": {"a": 10.682, "c": 4.98}, "sites": [["Y", "8h", 0.3395, 0.3395, 0], ["Y", "8i", 0.3297, 0, 0], ["Ti", "2a", 0, 0, 0]], "relaxed_in": "r²SCAN", "starting_structure": "a guess, made by putting other elements into a known structure and scaling its cell"}, "values": {"magnetic_order": "antiferromagnetic", "kind_of_order_is_decided_in_this_method": true, "net_moment_μB_per_formula_unit": 0.0, "site_moments_μB": {"Y2": [0.12, -0.12, 0.03, -0.03], "Ti": [1.93, -1.93]}, "list_of_orders": [{"order": "parallel spins on Ti", "energy_meV_per_magnetic_atom": 0}, {"order": "the ground state's order (spins opposed in all of the Ti–Ti pairs at 5.09 Å and half at 7.90 Å)", "energy_meV_per_magnetic_atom": 0.7}, {"order": "spins opposed in half of the Ti–Ti pairs at 5.09 Å and 1/4 at 7.90 Å", "energy_meV_per_magnetic_atom": 14.9}, {"order": "spins opposed in none of the Ti–Ti pairs at 5.09 Å and half at 7.90 Å", "energy_meV_per_magnetic_atom": 107}]}, "ground_state": {"method": "r²SCAN", "program": "dft", "energy_above_hull_meV_per_atom": 145}, "notes_on_the_results": {"notes": ["By their coarse meshes of k-points, the list's energies can be several meV off.", "Spins are opposed in all of the Ti–Ti pairs at 4.98 Å. The spins form alternating (101) layers, 4.5 Å apart.", "This is the lowest state found from seven collinear starts. The list's distances and energies, per Ti, are from rougher runs with fewer k-points, on the structure relaxed from parallel spins. With the two compared states relaxed and with the full k-points, this state lies 18.4 meV per Ti below the state whose large Ti spins are parallel. The list leaves out further states, from +125 up.", "By our own fit to the orders' energies, the couplings compete. So a non-collinear order, which this search leaves out, is likely to be lower.", "In its magnetic order, a distortion strains the crystal by up to 0.7% and shifts atoms by up to 0.01 Å, which is averaged out in the structure that is given."]}}